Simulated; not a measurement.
{"material": "R-3m KErTe₂(10-14) on P4₂/mnm GeO₂(100)", "family": "junctions of semiconductors and insulators", "design": {"substrate": "GeO2", "film": "KErTe2", "fit": 1}, "method": "One abrupt interface between two stoichiometric slabs in vacuum, at 0 K, with the film strained to the substrate. Each crystal was relaxed beforehand in r²SCAN+rVV10 in VASP. The learned potential PET-MAD ranked its faces and endings, and with D3 chose the arrangement, and but for a ferromagnet set the film's thinning and inner displacements and each slab's far face, which DFT holds as they are. r²SCAN+rVV10 in our DFT code (PAW, 480 eV, dipole correction) relaxed up to 6 Å on each side of the interface, and the same atoms of each slab alone, for up to three pairs of endings. The values are those of the pair with the highest work of separation less what its two cuts cost in the potential. Band edges are those of the unstrained bulk crystals in HSE06, plus any spin–orbit shift from r²SCAN in VASP, lined up by the atoms' potentials in each slab's middle, and followed to the interface along any field there.", "check_against_measurements": {"summary": "The valence offsets were compared with published measurements on 103 pairs, whatever face was measured, and the conduction offsets on 40, many of them derived from measured gaps. They were 0.91 and 0.93 eV off (root mean square). Half of the valence offsets were within 0.38 eV, but 19 missed by over 1 eV, and the worst by 3.9 eV. Sorted afterwards, those with a face that is said to be made neutral by a partly filled plane, or with a warning of a field, did no better than predicting no change, and those with a gap of over 6 eV were about 1.2 eV off. The work and the dipole are unchecked. About a fifth of the library was added after this comparison: most of its magnets, ordered alloys and semimetals, every crystal of over 24 atoms, and those with Pr, Nd or a noble gas.", "properties": {"valence offset": {"bar": "missed, with a mean error in a change of 0.92 eV, against a bar of 0.35 and 1.76 for predicting no change", "least_change_taken_as_resolved": "0.95 eV"}, "conduction offset": {"bar": "missed, with a mean error in a change of 0.70 eV, against a bar of 0.35 and 1.42 for predicting no change", "least_change_taken_as_resolved": "0.95 eV"}}}, "known_limit": "Where our DFT code holds a lanthanide's 4f shell in the core, it uses pslibrary's PAW files with an added f projector. That projector was set by agreement with VASP, so a repeat in VASP isn't wholly independent.", "warnings": ["The 4f electrons of Er are held in the core, as for a trivalent atom.", "Nothing tests whether the two crystals would react, or whether this interface could be grown. Other faces, endings or oxygen contents can give very different values."], "substrate": {"formula": "GeO2", "space_group": "P4_2/mnm", "lattice_lengths_A": [4.4, 4.4, 2.875], "face": "(100)", "cells_in_the_ending": 1, "outer_planes_before_relaxing": "O, Ge at 0.9 Å, O at 1.7 Å, O at 2.2 Å", "hse06_gap_eV": 3.75, "spin_orbit_coupling_included": true, "bare_ionisation_energy_eV": 9.59, "bare_electron_affinity_eV": 5.84}, "film": {"formula": "KErTe2", "space_group": "R-3m", "lattice_lengths_A": [4.428, 4.428, 24.321], "face": "(10-14)", "cells_in_the_ending": 1, "outer_planes_before_relaxing": "KErTe, Te at 0.3 Å", "hse06_gap_eV": 1.65, "spin_orbit_coupling_included": true, "bare_ionisation_energy_eV": 4.59, "bare_electron_affinity_eV": 2.94}, "fit": "2 cells of KErTe₂(10-14) on 7 of GeO₂(100), with [1-210] along [010], in 88.5 Å² and 216 atoms; the film is strained by +5.0% and −0.7% in the plane and −0.7% along its normal", "values": {"valence_offset_eV": 3.47, "conduction_offset_eV": 1.36, "work_of_separation_J_per_m2": 0.77, "shortest_distance_across_A": 2.21, "interface_dipole_eV": -1.53, "alignment": "staggered (type II), with the lower conduction edge in GeO₂ and the higher valence edge in KErTe₂"}, "standard_errors": {}, "definitions": {"valence_offset_eV": "The film's valence edge less the substrate's.", "conduction_offset_eV": "The film's conduction edge less the substrate's.", "work_of_separation_J_per_m2": "The energy to part the interface into two relaxed slabs, with the film still strained.", "shortest_distance_across_A": "The shortest distance between an atom of the substrate and one of the film.", "interface_dipole_eV": "How far joining raises the film's levels against the substrate's, from where a common vacuum level puts them."}, "search": ["the learned potential PET-MAD, with D3's dispersion, relaxed 32 placings, and has a work of separation of 0.71 J/m² for this one", "GeO₂ ends, before relaxing and in one cell of its face, in O, Ge at 0.9 Å, O at 1.7 Å, O at 2.2 Å", "KErTe₂ ends, before relaxing and in one cell of its face, in KErTe, Te at 0.3 Å", "the potential has no spin, and was given Y in place of Er"], "other_endings": [], "bonding": "shortest distance across 2.21 Å (Er–O, the film's atom first); contacts within 1.17 times their covalent radii and 0.7 Å of both atoms' shortest: Er–O 3.4 per nm² at 2.21–2.39 Å, K–O 4.5 per nm² at 2.51–3.09 Å, Te–Ge 2.3 per nm² at 2.76–2.81 Å", "structure": {"cell_A": [[0.0, 4.4, 0.0], [-20.127, 0.0, 0.0], [0.0, 0.0, 50.4]], "symbols": "O Ge O O Ge O O Ge O O Ge O O Ge O O Ge O O Ge O O Ge O O Ge O O Ge O O Ge O O Ge O O Ge O O Ge O O Ge O O Ge O O Ge O O Ge O O Ge O O Ge O O Ge O O Ge O O Ge O O Ge O O Ge O O Ge O O Ge O O Ge O O Ge O O Ge O O Ge O O Ge O O Ge O O Ge O O Ge O O Ge O O Ge O O Ge O O Ge O O Ge O O Ge O O Ge O O Ge O O Ge O O Ge O O Ge O O Ge O O Ge O O Ge O O Ge O O Ge O O Ge O O Ge O O Ge O O Ge O O Ge O Te K Er Te Te K Er Te Te K Er Te Te K Er Te Te K Er Te Te K Er Te Te K Er Te Te K Er Te Te K Er Te Te K Er Te Te K Er Te Te K Er Te", "substrate_atoms": 168, "positions_from_the_learned_potential_A": [[-17.25, 1.6, 7.14], [-15.81, 2.12, 8.11], [-17.25, 3.2, 8.88], [-15.81, 0.92, 9.49], [-17.25, 0.0, 10.31], [-15.81, 3.54, 11.15], [-17.25, 1.34, 11.66], [-15.81, 2.2, 12.51], [-17.25, 3.06, 13.37], [-15.81, 0.86, 13.85], [-17.25, 0.0, 14.71], [-15.81, 3.54, 15.57], [-17.25, 1.34, 16.05], [-15.81, 2.2, 16.91], [-17.25, 3.06, 17.77], [-15.81, 0.86, 18.25], [-17.25, 0.0, 19.11], [-15.83, 3.55, 19.96], [-17.26, 1.33, 20.48], [-15.81, 2.2, 21.25], [-17.25, 3.11, 22.14], [-15.85, 1.01, 22.74], [-17.25, 4.32, 23.49], [-15.76, 3.78, 24.45], [-14.38, 1.6, 7.14], [-12.94, 2.12, 8.11], [-14.38, 3.2, 8.88], [-12.94, 0.92, 9.49], [-14.38, 0.0, 10.31], [-12.94, 3.54, 11.15], [-14.38, 1.34, 11.66], [-12.94, 2.2, 12.51], [-14.38, 3.06, 13.37], [-12.94, 0.86, 13.85], [-14.38, 0.0, 14.71], [-12.94, 3.54, 15.57], [-14.38, 1.34, 16.05], [-12.94, 2.2, 16.91], [-14.38, 3.06, 17.77], [-12.94, 0.86, 18.25], [-14.38, 0.0, 19.11], [-12.93, 3.55, 19.99], [-14.36, 1.32, 20.51], [-12.9, 2.24, 21.35], [-14.41, 3.11, 22.08], [-12.98, 1.01, 22.81], [-14.4, 4.37, 23.33], [-13.18, 3.64, 24.44], [-11.5, 1.6, 7.14], [-10.06, 2.12, 8.11], [-11.5, 3.2, 8.88], [-10.06, 0.92, 9.49], [-11.5, 0.0, 10.31], [-10.06, 3.54, 11.15], [-11.5, 1.34, 11.66], [-10.06, 2.2, 12.51], [-11.5, 3.06, 13.37], [-10.06, 0.86, 13.85], [-11.5, 0.0, 14.71], [-10.06, 3.54, 15.57], [-11.5, 1.34, 16.05], [-10.06, 2.2, 16.91], [-11.5, 3.06, 17.77], [-10.06, 0.86, 18.25], [-11.5, 0.0, 19.11], [-10.07, 3.55, 19.99], [-11.5, 1.35, 20.54], [-10.09, 2.24, 21.38], [-11.52, 3.16, 22.27], [-10.03, 1.03, 22.83], [-11.5, 0.07, 23.83], [-9.93, 3.69, 24.49], [-8.63, 1.6, 7.14], [-7.19, 2.12, 8.11], [-8.63, 3.2, 8.88], [-7.19, 0.92, 9.49], [-8.63, 0.0, 10.31], [-7.19, 3.54, 11.15], [-8.63, 1.34, 11.66], [-7.19, 2.2, 12.51], [-8.63, 3.06, 13.37], [-7.19, 0.86, 13.85], [-8.63, 0.0, 14.71], [-7.19, 3.54, 15.57], [-8.63, 1.34, 16.05], [-7.19, 2.2, 16.91], [-8.63, 3.06, 17.77], [-7.19, 0.86, 18.25], [-8.63, 0.0, 19.11], [-7.17, 3.55, 19.98], [-8.64, 1.34, 20.51], [-7.19, 2.2, 21.29], [-8.6, 3.13, 22.12], [-7.16, 1.02, 22.75], [-8.62, 4.35, 23.44], [-7.18, 3.8, 24.48], [-5.75, 1.6, 7.14], [-4.31, 2.12, 8.11], [-5.75, 3.2, 8.88], [-4.31, 0.92, 9.49], [-5.75, 0.0, 10.31], [-4.31, 3.54, 11.15], [-5.75, 1.34, 11.66], [-4.31, 2.2, 12.51], [-5.75, 3.06, 13.37], [-4.31, 0.86, 13.85], [-5.75, 0.0, 14.71], [-4.31, 3.54, 15.57], [-5.75, 1.34, 16.05], [-4.31, 2.2, 16.91], [-5.75, 3.06, 17.77], [-4.31, 0.86, 18.25], [-5.75, 0.0, 19.11], [-4.31, 3.55, 19.98], [-5.74, 1.34, 20.5], [-4.32, 2.21, 21.31], [-5.73, 3.11, 22.18], [-4.3, 0.99, 22.81], [-5.75, 4.34, 23.51], [-4.26, 3.8, 24.56], [-2.88, 1.6, 7.14], [-1.44, 2.12, 8.11], [-2.88, 3.2, 8.88], [-1.44, 0.92, 9.49], [-2.88, 0.0, 10.31], [-1.44, 3.54, 11.15], [-2.88, 1.34, 11.66], [-1.44, 2.2, 12.51], [-2.88, 3.06, 13.37], [-1.44, 0.86, 13.85], [-2.88, 0.0, 14.71], [-1.44, 3.54, 15.57], [-2.88, 1.34, 16.05], [-1.44, 2.2, 16.91], [-2.88, 3.06, 17.77], [-1.44, 0.86, 18.25], [-2.88, 0.0, 19.11], [-1.44, 3.55, 19.99], [-2.88, 1.33, 20.51], [-1.44, 2.22, 21.29], [-2.88, 3.11, 22.16], [-1.42, 1.02, 22.75], [-2.83, 4.34, 23.5], [-1.38, 3.72, 24.41], [-0.0, 1.6, 7.14], [-18.69, 2.12, 8.11], [-20.13, 3.2, 8.88], [-18.69, 0.92, 9.49], [-20.13, 0.0, 10.31], [-18.69, 3.54, 11.15], [-0.0, 1.34, 11.66], [-18.69, 2.2, 12.51], [0.0, 3.06, 13.37], [-18.69, 0.86, 13.85], [0.0, 0.0, 14.71], [-18.69, 3.54, 15.57], [0.0, 1.34, 16.05], [-18.69, 2.2, 16.91], [0.0, 3.06, 17.77], [-18.69, 0.86, 18.25], [0.0, 0.0, 19.11], [-18.69, 3.55, 19.98], [-0.0, 1.33, 20.49], [-18.69, 2.21, 21.29], [-20.11, 3.12, 22.12], [-18.68, 1.01, 22.75], [-20.11, 4.34, 23.44], [-18.68, 3.8, 24.47], [-6.87, 3.53, 43.26], [-19.83, 1.33, 43.17], [-4.84, 1.33, 42.79], [-2.63, 3.52, 42.94], [-4.72, 1.32, 39.83], [-7.58, 3.53, 39.84], [-2.49, 3.53, 39.84], [-0.33, 1.33, 39.69], [-2.53, 3.5, 36.72], [-5.36, 1.35, 36.57], [-0.33, 1.35, 36.57], [-8.19, 3.59, 36.41], [-0.38, 1.3, 33.5], [-3.22, 3.55, 33.34], [-8.24, 3.55, 33.34], [-6.04, 1.39, 33.19], [-8.32, 3.57, 30.28], [-1.09, 1.37, 30.16], [-6.08, 1.38, 30.08], [-3.93, 3.6, 30.07], [-6.1, 1.43, 27.09], [-8.76, 3.48, 26.79], [-3.93, 3.62, 26.91], [-1.87, 1.44, 26.93], [-16.94, 3.53, 43.26], [-9.77, 1.33, 43.17], [-14.9, 1.33, 42.79], [-12.69, 3.52, 42.94], [-14.78, 1.32, 39.83], [-17.64, 3.53, 39.84], [-12.56, 3.53, 39.84], [-10.39, 1.33, 39.69], [-12.6, 3.5, 36.72], [-15.43, 1.35, 36.57], [-10.39, 1.35, 36.57], [-18.25, 3.59, 36.41], [-10.45, 1.3, 33.5], [-13.28, 3.55, 33.34], [-18.31, 3.55, 33.34], [-16.11, 1.39, 33.19], [-18.31, 3.55, 30.31], [-11.13, 1.33, 29.89], [-16.07, 1.35, 30.03], [-13.9, 3.53, 29.76], [-16.3, 1.37, 27.05], [-19.22, 3.52, 26.98], [-14.21, 3.52, 26.47], [-11.84, 1.29, 26.32]], "relaxed_positions_A": [[-17.25, 1.6, 7.14], [-15.81, 2.12, 8.11], [-17.25, 3.2, 8.88], [-15.81, 0.92, 9.49], [-17.25, 0.0, 10.31], [-15.81, 3.54, 11.15], [-17.25, 1.34, 11.66], [-15.81, 2.2, 12.51], [-17.25, 3.06, 13.37], [-15.81, 0.86, 13.85], [-17.25, 0.0, 14.71], [-15.81, 3.54, 15.57], [-17.25, 1.34, 16.05], [-15.81, 2.2, 16.91], [-17.25, 3.06, 17.77], [-15.81, 0.86, 18.25], [-17.25, 0.0, 19.11], [-15.82, 3.53, 19.93], [-17.25, 1.33, 20.45], [-15.82, 2.2, 21.25], [-17.24, 3.12, 22.1], [-15.84, 1.0, 22.71], [-17.23, 4.32, 23.49], [-15.74, 3.7, 24.38], [-14.38, 1.6, 7.14], [-12.94, 2.12, 8.11], [-14.38, 3.2, 8.88], [-12.94, 0.92, 9.49], [-14.38, 0.0, 10.31], [-12.94, 3.54, 11.15], [-14.38, 1.34, 11.66], [-12.94, 2.2, 12.51], [-14.38, 3.06, 13.37], [-12.94, 0.86, 13.85], [-14.38, 0.0, 14.71], [-12.94, 3.54, 15.57], [-14.38, 1.34, 16.05], [-12.94, 2.2, 16.91], [-14.38, 3.06, 17.77], [-12.94, 0.86, 18.25], [-14.38, 0.0, 19.11], [-12.93, 3.53, 19.94], [-14.37, 1.31, 20.48], [-12.9, 2.23, 21.33], [-14.4, 3.11, 22.02], [-12.98, 0.99, 22.77], [-14.39, 4.35, 23.3], [-13.18, 3.59, 24.38], [-11.5, 1.6, 7.14], [-10.06, 2.12, 8.11], [-11.5, 3.2, 8.88], [-10.06, 0.92, 9.49], [-11.5, 0.0, 10.31], [-10.06, 3.54, 11.15], [-11.5, 1.34, 11.66], [-10.06, 2.2, 12.51], [-11.5, 3.06, 13.37], [-10.06, 0.86, 13.85], [-11.5, 0.0, 14.71], [-10.06, 3.54, 15.57], [-11.5, 1.34, 16.05], [-10.06, 2.2, 16.91], [-11.5, 3.06, 17.77], [-10.06, 0.86, 18.25], [-11.5, 0.0, 19.11], [-10.08, 3.54, 19.96], [-11.5, 1.34, 20.49], [-10.1, 2.23, 21.37], [-11.53, 3.15, 22.21], [-10.05, 1.02, 22.8], [-11.52, 0.07, 23.83], [-9.98, 3.64, 24.42], [-8.63, 1.6, 7.14], [-7.19, 2.12, 8.11], [-8.63, 3.2, 8.88], [-7.19, 0.92, 9.49], [-8.63, 0.0, 10.31], [-7.19, 3.54, 11.15], [-8.63, 1.34, 11.66], [-7.19, 2.2, 12.51], [-8.63, 3.06, 13.37], [-7.19, 0.86, 13.85], [-8.63, 0.0, 14.71], [-7.19, 3.54, 15.57], [-8.63, 1.34, 16.05], [-7.19, 2.2, 16.91], [-8.63, 3.06, 17.77], [-7.19, 0.86, 18.25], [-8.63, 0.0, 19.11], [-7.18, 3.54, 19.94], [-8.65, 1.33, 20.47], [-7.19, 2.18, 21.26], [-8.62, 3.13, 22.06], [-7.2, 1.0, 22.7], [-8.64, 4.32, 23.41], [-7.23, 3.74, 24.39], [-5.75, 1.6, 7.14], [-4.31, 2.12, 8.11], [-5.75, 3.2, 8.88], [-4.31, 0.92, 9.49], [-5.75, 0.0, 10.31], [-4.31, 3.54, 11.15], [-5.75, 1.34, 11.66], [-4.31, 2.2, 12.51], [-5.75, 3.06, 13.37], [-4.31, 0.86, 13.85], [-5.75, 0.0, 14.71], [-4.31, 3.54, 15.57], [-5.75, 1.34, 16.05], [-4.31, 2.2, 16.91], [-5.75, 3.06, 17.77], [-4.31, 0.86, 18.25], [-5.75, 0.0, 19.11], [-4.3, 3.54, 19.96], [-5.73, 1.33, 20.48], [-4.29, 2.22, 21.37], [-5.77, 3.12, 22.1], [-4.35, 0.98, 22.82], [-5.79, 4.33, 23.44], [-4.44, 3.63, 24.48], [-2.88, 1.6, 7.14], [-1.44, 2.12, 8.11], [-2.88, 3.2, 8.88], [-1.44, 0.92, 9.49], [-2.88, 0.0, 10.31], [-1.44, 3.54, 11.15], [-2.88, 1.34, 11.66], [-1.44, 2.2, 12.51], [-2.88, 3.06, 13.37], [-1.44, 0.86, 13.85], [-2.88, 0.0, 14.71], [-1.44, 3.54, 15.57], [-2.88, 1.34, 16.05], [-1.44, 2.2, 16.91], [-2.88, 3.06, 17.77], [-1.44, 0.86, 18.25], [-2.88, 0.0, 19.11], [-1.45, 3.53, 19.96], [-2.88, 1.34, 20.51], [-1.46, 2.22, 21.35], [-2.88, 3.14, 22.22], [-1.38, 0.99, 22.76], [-2.81, 4.42, 23.75], [-1.25, 3.57, 24.36], [-0.0, 1.6, 7.14], [-18.69, 2.12, 8.11], [-20.13, 3.2, 8.88], [-18.69, 0.92, 9.49], [-20.13, 0.0, 10.31], [-18.69, 3.54, 11.15], [-0.0, 1.34, 11.66], [-18.69, 2.2, 12.51], [0.0, 3.06, 13.37], [-18.69, 0.86, 13.85], [0.0, 0.0, 14.71], [-18.69, 3.54, 15.57], [0.0, 1.34, 16.05], [-18.69, 2.2, 16.91], [0.0, 3.06, 17.77], [-18.69, 0.86, 18.25], [0.0, 0.0, 19.11], [-18.68, 3.53, 19.94], [-0.01, 1.33, 20.46], [-18.69, 2.19, 21.27], [-20.09, 3.12, 22.05], [-18.66, 0.99, 22.71], [-20.09, 4.32, 23.39], [-18.66, 3.76, 24.42], [-7.05, 3.4, 42.99], [-20.01, 1.2, 42.9], [-5.02, 1.2, 42.52], [-2.81, 3.4, 42.67], [-4.9, 1.2, 39.56], [-7.76, 3.4, 39.57], [-2.67, 3.4, 39.57], [-0.51, 1.2, 39.42], [-2.71, 3.38, 36.45], [-5.54, 1.22, 36.29], [-0.51, 1.22, 36.29], [-8.37, 3.46, 36.14], [-0.57, 1.18, 33.23], [-3.4, 3.42, 33.07], [-8.43, 3.42, 33.07], [-6.22, 1.26, 32.92], [-8.47, 3.43, 30.07], [-1.27, 1.2, 29.84], [-6.3, 1.23, 29.92], [-4.11, 3.42, 29.71], [-6.6, 1.25, 26.94], [-9.16, 3.37, 26.77], [-4.59, 3.42, 26.68], [-2.49, 1.23, 26.27], [-17.12, 3.4, 42.99], [-9.95, 1.2, 42.9], [-15.08, 1.2, 42.52], [-12.87, 3.4, 42.67], [-14.96, 1.2, 39.56], [-17.82, 3.4, 39.57], [-12.74, 3.4, 39.57], [-10.57, 1.2, 39.42], [-12.78, 3.38, 36.45], [-15.61, 1.22, 36.29], [-10.57, 1.22, 36.29], [-18.43, 3.46, 36.14], [-10.63, 1.18, 33.23], [-13.46, 3.42, 33.07], [-18.49, 3.42, 33.07], [-16.29, 1.26, 32.92], [-18.51, 3.44, 30.0], [-11.32, 1.22, 29.8], [-16.31, 1.25, 29.8], [-14.15, 3.44, 29.51], [-16.47, 1.29, 26.79], [-19.59, 3.15, 26.69], [-14.37, 3.45, 26.33], [-12.0, 1.24, 26.29]], "largest_force_eV_per_A": 0.127}, "notes_on_the_results": {"warnings": ["In the slab of KErTe₂, the elements' potentials have shifted from the bulk's by amounts that differ by 0.25 eV, and their mean places its edges."]}, "run_times": ["structure search with the learned potential PET-MAD and D3 (216 atoms): 872 s on 16 vCPUs (AMD EPYC).", "r²SCAN+rVV10 potentials and edges of a bulk crystal in our DFT code, 2 runs (4 to 6 atoms): 4 to 7 s each on 16 vCPUs (AMD EPYC).", "HSE06 band edges of a bulk crystal in our DFT code (6 atoms): 5 s on 16 vCPUs (AMD EPYC).", "HSE06 band edges of a bulk crystal in our DFT code (4 atoms): 27 s on 16 vCPUs (AMD EPYC).", "r²SCAN+rVV10 relaxation of a slab in our DFT code, 3 runs (48 to 216 atoms): 51 to 1,953 s each on 16 vCPUs (AMD EPYC).", "r²SCAN+rVV10 single point of a slab in our DFT code (216 atoms): 240 s on 60 vCPUs (AMD EPYC).", "r²SCAN+rVV10 single point of a slab in our DFT code, 2 runs (48 to 168 atoms): 32 to 140 s each on 16 vCPUs (AMD EPYC)."]}